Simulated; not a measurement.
{"series": "Adsorption of CFx on TiN(111), with a full layer of NH in the places of the next N", "what_changes": "the number of F", "about": "These values are gathered from the members' own records, and the series may have further members that aren't given here. A pair of members is compared in the methods that have both. The methods disagree on it if two put it in opposite orders, each by more than any stated margin, and it's otherwise too close to tell if one is within that margin. Signs are counted likewise. A percentage is null where the mean size is within the margin. Agreement between methods doesn't show that they're right.", "quantities": [{"quantity": "adsorption energy, in eV", "methods_and_checks": ["Plane-wave PAW DFT, with one adsorbate in a periodic slab's cell. A learned potential proposed the poses, r²SCAN+rVV10 relaxed the best, and the other functionals took its lowest structure, which they relaxed again on metals and left as it was elsewhere, so another form may be lower in them. Each value is for the lowest structure found in which the adsorbate stays whole, counted from the clean slab and the free adsorbate, and is negative for binding. A member that reacted in every start, or in effect in its lowest structure, is missing. Reactions weren't searched for and no barrier was calculated, so a member with no remark on a lower product may be only metastable too. Members can also differ in their cell, as each one's coverage shows, and unlike surfaces in their slab's thickness and in how fully they're ended."], "members": [{"member": "CF", "note": "1.1 per nm²; C bonded to the surface's Ti at 2.12 Å, with 1 Ti–N bond of the slab opened; the search also met a lower product of a reaction, at -4.18 eV in r²SCAN+rVV10; its class is unchecked against measurements", "r²SCAN+rVV10": -2.82, "rev-vdW-DF2": -2.98, "vdW-DF2": -2.41, "RPBE": -2.41}, {"member": "CF2", "note": "1.1 per nm²; C bonded to the surface's Ti at 2.11 Å; the search also met a lower product of a reaction, at -3.36 eV in r²SCAN+rVV10; its class is unchecked against measurements", "r²SCAN+rVV10": -1.43, "rev-vdW-DF2": -1.33, "vdW-DF2": -0.88}, {"member": "CF3", "note": "1.1 per nm²; C bonded to the surface's N at 1.35 Å, hydrogen-bonded, with 1 N–H bond of the slab opened; its class is unchecked against measurements", "r²SCAN+rVV10": -2.42, "rev-vdW-DF2": -2.45, "vdW-DF2": -1.99}, {"member": "CF4", "note": "1.1 per nm²; no bond to the surface; its class is unchecked against measurements", "r²SCAN+rVV10": -0.2, "rev-vdW-DF2": -0.15, "vdW-DF2": -0.19}], "agreement": {"margin": 0.05, "all methods": {"on_each_member's_sign": {"agree": 4, "disagree": 0}, "on_each_pair's_order": {"agree": 6, "disagree": 0}}, "rev-vdW-DF2 against r²SCAN+rVV10": {"on_each_member's_sign": {"agree": 4, "disagree": 0}, "on_each_pair's_order": {"agree": 6, "disagree": 0}, "mean_difference": -0.01, "mean_absolute_difference_as_percent_of_the_mean_size": 4.9, "mean_absolute_difference_in_changes_between_members_as_percent_of_their_mean_size": 9.7}, "vdW-DF2 against r²SCAN+rVV10": {"on_each_member's_sign": {"agree": 4, "disagree": 0}, "on_each_pair's_order": {"agree": 6, "disagree": 0}, "mean_difference": 0.35, "mean_absolute_difference_as_percent_of_the_mean_size": 20.4, "mean_absolute_difference_in_changes_between_members_as_percent_of_their_mean_size": 18.5}}}]}